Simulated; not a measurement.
{"series": "Wet etching by HF₂⁻, with 3 further water molecules: Si(OH)₃ bound to a larger piece of Si or SiGe", "what_changes": "the group that leaves", "about": "These values are gathered from the members' own records, and the series may have further members that aren't given here. A pair of members is compared in the methods that have both. The methods disagree on it if two put it in opposite orders, each by more than any stated margin, and it's otherwise too close to tell if one is within that margin. Signs are counted likewise. A percentage is null where the mean size is within the margin. Agreement between methods doesn't show that they're right.", "quantities": [{"quantity": "the free-energy barrier at 25 °C, in kJ/mol, as the largest rise from the separate reactants, their complex or an intermediate", "methods_and_checks": ["Each cluster is a free molecule, whose name gives the bond that breaks after a dash, or as atoms 1 and 2 of its SMILES, and one step's rate isn't a film's etch rate. The functionals' values are def2-TZVPD single points by PySCF 2.15.1, in SMD water unless another continuum is named, on B3LYP-D4's structures, which a learned potential proposed, and with B3LYP-D4's vibrations. Any CCSD(T) is Psi4 1.11's DLPNO, with MP2's correction to the basis limit and ωB97M-V's solvation. The separate reactants are the cluster alone, and the etchant with its waters, each at 1 mol/L but for water, which is pure. Every method's barrier is along the path whose top is the lowest found by ωB97M-V, though it may start from a minimum beside that path, and every method's highest free energy is on that same path, which needn't be the lowest by the other methods. These calculations missed their check against measurements. ωB97M-V's barriers are 13 kJ/mol (17%) off on average for molecules in water, and order 49 of 53 clearly different pairs rightly, but its differences are about as far off as the measured ones are large. Against films' etch rates it's 27 kJ/mol (30%) off for Si, Ge and their compounds, and 44 (54%) too low for metals' oxides. It orders only 24 of 35 clear pairs of films rightly, and wrongly makes nitride faster than silica in dilute HF, and Ge slower than Si in H₂O₂."], "members": [{"member": "Si(OH)₃–SiH₃", "note": "Associative.", "ωB97M-V": 56.5, "PBE0-D3(BJ)": 57.8, "r²SCAN-D4": 54.4, "LC-ωPBE-D3(BJ)": 79.4, "CCSD(T)": 67.9, "ωB97M-V in C-PCM": 53.1}, {"member": "Si(OH)₃–SiH₂SiH₃", "note": "Associative.", "ωB97M-V": 61.0, "PBE0-D3(BJ)": 61.9, "r²SCAN-D4": 54.1, "LC-ωPBE-D3(BJ)": 78.6, "ωB97M-V in C-PCM": 51.7}, {"member": "Si(OH)₃–SiH(SiH₃)₂", "note": "Associative.", "ωB97M-V": 55.8, "PBE0-D3(BJ)": 57.0, "r²SCAN-D4": 50.5, "LC-ωPBE-D3(BJ)": 77.9, "ωB97M-V in C-PCM": 52.9}, {"member": "Si(OH)₃–Si(SiH₃)₃", "note": "Associative.", "ωB97M-V": 51.6, "PBE0-D3(BJ)": 57.1, "r²SCAN-D4": 48.5, "LC-ωPBE-D3(BJ)": 68.8, "ωB97M-V in C-PCM": 53.2}, {"member": "Si(OH)₃–Si(SiH₃)₂GeH₃", "note": "Associative.", "ωB97M-V": 44.0, "PBE0-D3(BJ)": 50.8, "r²SCAN-D4": 39.7, "LC-ωPBE-D3(BJ)": 59.1, "ωB97M-V in C-PCM": 42.7}, {"member": "Si(OH)₃–Si(SiH₃)(GeH₃)₂", "note": "Associative.", "ωB97M-V": 61.8, "PBE0-D3(BJ)": 63.2, "r²SCAN-D4": 56.3, "LC-ωPBE-D3(BJ)": 69.1, "ωB97M-V in C-PCM": 57.5}, {"member": "Si(OH)₃–Si(GeH₃)₃", "note": "Associative. Its record lists a doubt.", "ωB97M-V": 58.7, "PBE0-D3(BJ)": 60.7, "r²SCAN-D4": 53.5, "LC-ωPBE-D3(BJ)": 69.4, "ωB97M-V in C-PCM": 55.9}, {"member": "Si(OH)₃–Ge(SiH₃)₃", "note": "Associative.", "ωB97M-V": 57.4, "PBE0-D3(BJ)": 58.2, "r²SCAN-D4": 44.9, "LC-ωPBE-D3(BJ)": 65.2, "ωB97M-V in C-PCM": 56.2}, {"member": "Si(OH)₃–Ge(GeH₃)₃", "note": "Associative.", "ωB97M-V": 60.4, "PBE0-D3(BJ)": 61.9, "r²SCAN-D4": 55.4, "LC-ωPBE-D3(BJ)": 67.8, "ωB97M-V in C-PCM": 54.5}], "agreement": {"margin": 4.0, "all methods": {"on_each_member's_sign": {"agree": 9, "disagree": 0}, "on_each_pair's_order": {"agree": 8, "disagree": 7, "too_close_to_tell": 21}}, "PBE0-D3(BJ) against ωB97M-V": {"on_each_member's_sign": {"agree": 9, "disagree": 0}, "on_each_pair's_order": {"agree": 17, "disagree": 0, "too_close_to_tell": 19}, "mean_difference": 2.38, "mean_absolute_difference_as_percent_of_the_mean_size": 4.2, "mean_absolute_difference_in_changes_between_members_as_percent_of_their_mean_size": 35.7}, "r²SCAN-D4 against ωB97M-V": {"on_each_member's_sign": {"agree": 9, "disagree": 0}, "on_each_pair's_order": {"agree": 16, "disagree": 0, "too_close_to_tell": 20}, "mean_difference": -5.54, "mean_absolute_difference_as_percent_of_the_mean_size": 9.8, "mean_absolute_difference_in_changes_between_members_as_percent_of_their_mean_size": 50.3}, "LC-ωPBE-D3(BJ) against ωB97M-V": {"on_each_member's_sign": {"agree": 9, "disagree": 0}, "on_each_pair's_order": {"agree": 11, "disagree": 3, "too_close_to_tell": 22}, "mean_difference": 14.2, "mean_absolute_difference_as_percent_of_the_mean_size": 25.3, "mean_absolute_difference_in_changes_between_members_as_percent_of_their_mean_size": 119.7}, "ωB97M-V in C-PCM against ωB97M-V": {"on_each_member's_sign": {"agree": 9, "disagree": 0}, "on_each_pair's_order": {"agree": 11, "disagree": 0, "too_close_to_tell": 25}, "mean_difference": -3.28, "mean_absolute_difference_as_percent_of_the_mean_size": 6.4, "mean_absolute_difference_in_changes_between_members_as_percent_of_their_mean_size": 58.0}}}, {"quantity": "the path's highest free energy above the separate reactants at 25 °C, in kJ/mol", "methods_and_checks": ["Each cluster is a free molecule, whose name gives the bond that breaks after a dash, or as atoms 1 and 2 of its SMILES, and one step's rate isn't a film's etch rate. The functionals' values are def2-TZVPD single points by PySCF 2.15.1, in SMD water unless another continuum is named, on B3LYP-D4's structures, which a learned potential proposed, and with B3LYP-D4's vibrations. Any CCSD(T) is Psi4 1.11's DLPNO, with MP2's correction to the basis limit and ωB97M-V's solvation. The separate reactants are the cluster alone, and the etchant with its waters, each at 1 mol/L but for water, which is pure. Every method's barrier is along the path whose top is the lowest found by ωB97M-V, though it may start from a minimum beside that path, and every method's highest free energy is on that same path, which needn't be the lowest by the other methods. These calculations missed their check against measurements. ωB97M-V's barriers are 13 kJ/mol (17%) off on average for molecules in water, and order 49 of 53 clearly different pairs rightly, but its differences are about as far off as the measured ones are large. Against films' etch rates it's 27 kJ/mol (30%) off for Si, Ge and their compounds, and 44 (54%) too low for metals' oxides. It orders only 24 of 35 clear pairs of films rightly, and wrongly makes nitride faster than silica in dilute HF, and Ge slower than Si in H₂O₂."], "members": [{"member": "Si(OH)₃–SiH₃", "ωB97M-V": 56.5, "PBE0-D3(BJ)": 57.8, "r²SCAN-D4": 54.4, "LC-ωPBE-D3(BJ)": 79.4, "CCSD(T)": 67.9, "ωB97M-V in C-PCM": 53.1}, {"member": "Si(OH)₃–SiH₂SiH₃", "ωB97M-V": 61.0, "PBE0-D3(BJ)": 61.9, "r²SCAN-D4": 54.1, "LC-ωPBE-D3(BJ)": 78.6, "ωB97M-V in C-PCM": 51.7}, {"member": "Si(OH)₃–SiH(SiH₃)₂", "ωB97M-V": 55.8, "PBE0-D3(BJ)": 57.0, "r²SCAN-D4": 50.5, "LC-ωPBE-D3(BJ)": 77.9, "ωB97M-V in C-PCM": 52.9}, {"member": "Si(OH)₃–Si(SiH₃)₃", "ωB97M-V": 51.6, "PBE0-D3(BJ)": 57.1, "r²SCAN-D4": 48.5, "LC-ωPBE-D3(BJ)": 68.8, "ωB97M-V in C-PCM": 53.2}, {"member": "Si(OH)₃–Si(SiH₃)₂GeH₃", "ωB97M-V": 44.0, "PBE0-D3(BJ)": 50.8, "r²SCAN-D4": 39.7, "LC-ωPBE-D3(BJ)": 59.1, "ωB97M-V in C-PCM": 42.7}, {"member": "Si(OH)₃–Si(SiH₃)(GeH₃)₂", "ωB97M-V": 61.8, "PBE0-D3(BJ)": 63.2, "r²SCAN-D4": 56.3, "LC-ωPBE-D3(BJ)": 69.1, "ωB97M-V in C-PCM": 57.5}, {"member": "Si(OH)₃–Si(GeH₃)₃", "ωB97M-V": 58.7, "PBE0-D3(BJ)": 60.7, "r²SCAN-D4": 53.5, "LC-ωPBE-D3(BJ)": 69.4, "ωB97M-V in C-PCM": 55.9}, {"member": "Si(OH)₃–Ge(SiH₃)₃", "ωB97M-V": 57.4, "PBE0-D3(BJ)": 58.2, "r²SCAN-D4": 44.9, "LC-ωPBE-D3(BJ)": 65.2, "ωB97M-V in C-PCM": 56.2}, {"member": "Si(OH)₃–Ge(GeH₃)₃", "ωB97M-V": 60.4, "PBE0-D3(BJ)": 61.9, "r²SCAN-D4": 55.4, "LC-ωPBE-D3(BJ)": 67.8, "ωB97M-V in C-PCM": 54.5}], "agreement": {"margin": 4.0, "all methods": {"on_each_member's_sign": {"agree": 9, "disagree": 0}, "on_each_pair's_order": {"agree": 8, "disagree": 7, "too_close_to_tell": 21}}, "PBE0-D3(BJ) against ωB97M-V": {"on_each_member's_sign": {"agree": 9, "disagree": 0}, "on_each_pair's_order": {"agree": 17, "disagree": 0, "too_close_to_tell": 19}, "mean_difference": 2.38, "mean_absolute_difference_as_percent_of_the_mean_size": 4.2, "mean_absolute_difference_in_changes_between_members_as_percent_of_their_mean_size": 35.7}, "r²SCAN-D4 against ωB97M-V": {"on_each_member's_sign": {"agree": 9, "disagree": 0}, "on_each_pair's_order": {"agree": 16, "disagree": 0, "too_close_to_tell": 20}, "mean_difference": -5.54, "mean_absolute_difference_as_percent_of_the_mean_size": 9.8, "mean_absolute_difference_in_changes_between_members_as_percent_of_their_mean_size": 50.3}, "LC-ωPBE-D3(BJ) against ωB97M-V": {"on_each_member's_sign": {"agree": 9, "disagree": 0}, "on_each_pair's_order": {"agree": 11, "disagree": 3, "too_close_to_tell": 22}, "mean_difference": 14.2, "mean_absolute_difference_as_percent_of_the_mean_size": 25.3, "mean_absolute_difference_in_changes_between_members_as_percent_of_their_mean_size": 119.7}, "ωB97M-V in C-PCM against ωB97M-V": {"on_each_member's_sign": {"agree": 9, "disagree": 0}, "on_each_pair's_order": {"agree": 11, "disagree": 0, "too_close_to_tell": 25}, "mean_difference": -3.28, "mean_absolute_difference_as_percent_of_the_mean_size": 6.4, "mean_absolute_difference_in_changes_between_members_as_percent_of_their_mean_size": 58.0}}}]}